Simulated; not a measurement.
{"series": "Pairs of Na on a site of Mg with a defect on a site of O in rock-salt MgO, at the charge 0", "what_changes": "the partner", "about": "These values are gathered from the members' own records, and the series may have further members that aren't given here. A pair of members is compared in the methods that have both. The methods disagree on it if two put it in opposite orders, each by more than any stated margin, and it's otherwise too close to tell if one is within that margin. Signs are counted likewise. A percentage is null where the mean size is within the margin. Agreement between methods doesn't show that they're right.", "quantities": [{"quantity": "the relaxation volume, in Å³", "methods_and_checks": ["Plane-wave PAW DFT, from supercells' stresses, with each method on its own lattice. Against measurements, and as a share of their mean size, HSE06 missed the volumes of 12 dopants in Si, Ge, GaAs and diamond by 20% on average, the pressure shifts of 16 levels in Si, Ge, GaAs and InP by 19%, and the traceless dipoles of 6 defects in Si and diamond by 26%, with every clear sign right. Most of those levels' shifts are largely the band's own. No other host was checked, and so no oxide or nitride."], "members": [{"member": "F on a site of O", "HSE06": 5.6, "DD-r²SCAN": 5.1, "r²SCAN": 5.4}, {"member": "N on a site of O", "HSE06": 8.3, "DD-r²SCAN": 8.1, "r²SCAN": 7.8}, {"member": "a vacancy of O", "HSE06": 6.2, "DD-r²SCAN": 5.8, "r²SCAN": 6.0}], "agreement": {"margin": 0.7, "all methods": {"on_each_member's_sign": {"agree": 3, "disagree": 0}, "on_each_pair's_order": {"agree": 2, "disagree": 0, "too_close_to_tell": 1}}, "DD-r²SCAN against HSE06": {"on_each_member's_sign": {"agree": 3, "disagree": 0}, "on_each_pair's_order": {"agree": 2, "disagree": 0, "too_close_to_tell": 1}, "mean_difference": -0.367, "mean_absolute_difference_as_percent_of_the_mean_size": 5.5, "mean_absolute_difference_in_changes_between_members_as_percent_of_their_mean_size": 11.1}, "r²SCAN against HSE06": {"on_each_member's_sign": {"agree": 3, "disagree": 0}, "on_each_pair's_order": {"agree": 2, "disagree": 0, "too_close_to_tell": 1}, "mean_difference": -0.3, "mean_absolute_difference_as_percent_of_the_mean_size": 4.5, "mean_absolute_difference_in_changes_between_members_as_percent_of_their_mean_size": 11.1}}}]}